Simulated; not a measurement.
{"series": "Ti clusters on Cu(100)", "what_changes": "the number of atoms", "about": "These values are gathered from the members' own records, and the series may have further members that aren't given here. A pair of members is compared in the methods that have both. The methods disagree on it if two put it in opposite orders, each by more than any stated margin, and it's otherwise too close to tell if one is within that margin. Signs are counted likewise. A percentage is null where the mean size is within the margin. Agreement between methods doesn't show that they're right.", "quantities": [{"quantity": "binding of the last atom, against a lone adatom, in eV", "methods_and_checks": ["Slab DFT in our DFT code, on the lowest flat and heaped clusters that a search with learned potentials and DFT found. Each semilocal method relaxed those, and any hybrid's or VASP's values are single points. A positive binding is a gain. One that breaks or much stretches a bond of the slab counts as reacted, and is used only where no other was found, or where most clusters react. A cluster is heaped if an atom sits on top of others, or stands over 1.2 Å above one and clearly further from the slab, so an upright one counts. Any other is called flat, and can be tilted, puckered or even three-dimensional. Either may be a saddle. This method missed our own marks against measurements. In r²SCAN+rVV10, dimers' binding on metals had a median error of 47% (0.09 eV; always guessing the measured median gives 34%), too strong in 6 of 14, with the right sign in 10 of 11 changes over 0.1 eV. Lone atoms' binding, nearly all on metals, had a median error of 26% (0.53 eV; always guessing the measured median gives 15%), too strong in 21 of 26, with the right sign in 48 of 62 changes over 0.1 eV. Whether the flat cluster of six is the lower gave the observed wetting in 50 of 59 pairs, and wrongly said 'wets' in 9 and 'does not wet' in 0, while guessing that metals alone are wetted gets 50. No nitride, silica or passivated face was among these. The search can miss a form's lowest cluster, and the slab, its mesh or a sheet's cell can be too small. A search of twice the effort from another seed, on 25 random pairs whose surface mostly stays intact, ended over 0.1 eV lower for 8 of 129 structures and as much higher for 1 (by at most 1.2 eV, or 11% of that one's binding against free atoms). It found 6 forms that the first hadn't, and missed 3. With a denser mesh (and a metal one layer thicker) or a wider sheet, the binding per atom of 12 clusters of four against free atoms moved by at most 0.09 eV (2%). Heaped less flat moved by at most 0.11 eV (10% of its mean size), but for one case whose new search missed the lowest heap, by 2.0 eV."], "members": [{"member": "2 atoms", "r²SCAN+rVV10": 0.63, "RPBE": 0.87, "PBEsol": 0.9}, {"member": "3 atoms", "r²SCAN+rVV10": 1.01, "RPBE": 1.2, "PBEsol": 1.16}, {"member": "4 atoms", "r²SCAN+rVV10": 0.98, "RPBE": 1.11, "PBEsol": 1.13}, {"member": "5 atoms", "r²SCAN+rVV10": 0.63, "RPBE": 0.86, "PBEsol": 0.87}, {"member": "6 atoms", "note": "A reacted structure lies 0.4 eV lower in r²SCAN+rVV10. Its own record lists doubts.", "r²SCAN+rVV10": 0.89, "RPBE": 0.96, "PBEsol": 1.02}], "agreement": {"margin": 0.05, "all methods": {"on_each_member's_sign": {"agree": 5, "disagree": 0}, "on_each_pair's_order": {"agree": 8, "disagree": 0, "too_close_to_tell": 2}}, "RPBE against r²SCAN+rVV10": {"on_each_member's_sign": {"agree": 5, "disagree": 0}, "on_each_pair's_order": {"agree": 8, "disagree": 0, "too_close_to_tell": 2}, "mean_difference": 0.172, "mean_absolute_difference_as_percent_of_the_mean_size": 20.8, "mean_absolute_difference_in_changes_between_members_as_percent_of_their_mean_size": 39.6}, "PBEsol against r²SCAN+rVV10": {"on_each_member's_sign": {"agree": 5, "disagree": 0}, "on_each_pair's_order": {"agree": 8, "disagree": 0, "too_close_to_tell": 2}, "mean_difference": 0.188, "mean_absolute_difference_as_percent_of_the_mean_size": 22.7, "mean_absolute_difference_in_changes_between_members_as_percent_of_their_mean_size": 33.3}}}, {"quantity": "energy per atom over the bulk metal, in eV", "methods_and_checks": ["Slab DFT in our DFT code, on the lowest flat and heaped clusters that a search with learned potentials and DFT found. Each semilocal method relaxed those, and any hybrid's or VASP's values are single points. A positive binding is a gain. One that breaks or much stretches a bond of the slab counts as reacted, and is used only where no other was found, or where most clusters react. A cluster is heaped if an atom sits on top of others, or stands over 1.2 Å above one and clearly further from the slab, so an upright one counts. Any other is called flat, and can be tilted, puckered or even three-dimensional. Either may be a saddle. This method missed our own marks against measurements. In r²SCAN+rVV10, dimers' binding on metals had a median error of 47% (0.09 eV; always guessing the measured median gives 34%), too strong in 6 of 14, with the right sign in 10 of 11 changes over 0.1 eV. Lone atoms' binding, nearly all on metals, had a median error of 26% (0.53 eV; always guessing the measured median gives 15%), too strong in 21 of 26, with the right sign in 48 of 62 changes over 0.1 eV. Whether the flat cluster of six is the lower gave the observed wetting in 50 of 59 pairs, and wrongly said 'wets' in 9 and 'does not wet' in 0, while guessing that metals alone are wetted gets 50. No nitride, silica or passivated face was among these. The search can miss a form's lowest cluster, and the slab, its mesh or a sheet's cell can be too small. A search of twice the effort from another seed, on 25 random pairs whose surface mostly stays intact, ended over 0.1 eV lower for 8 of 129 structures and as much higher for 1 (by at most 1.2 eV, or 11% of that one's binding against free atoms). It found 6 forms that the first hadn't, and missed 3. With a denser mesh (and a metal one layer thicker) or a wider sheet, the binding per atom of 12 clusters of four against free atoms moved by at most 0.09 eV (2%). Heaped less flat moved by at most 0.11 eV (10% of its mean size), but for one case whose new search missed the lowest heap, by 2.0 eV."], "members": [{"member": "2 atoms", "r²SCAN+rVV10": 1.11, "RPBE": 1.3, "PBEsol": 1.24}, {"member": "3 atoms", "r²SCAN+rVV10": 0.88, "RPBE": 1.04, "PBEsol": 1.0}, {"member": "4 atoms", "r²SCAN+rVV10": 0.77, "RPBE": 0.94, "PBEsol": 0.89}, {"member": "5 atoms", "r²SCAN+rVV10": 0.78, "RPBE": 0.93, "PBEsol": 0.88}, {"member": "6 atoms", "note": "A reacted structure lies 0.4 eV lower in r²SCAN+rVV10. Its own record lists doubts.", "r²SCAN+rVV10": 0.74, "RPBE": 0.9, "PBEsol": 0.84}], "agreement": {"margin": 0.04, "all methods": {"on_each_member's_sign": {"agree": 5, "disagree": 0}, "on_each_pair's_order": {"agree": 7, "disagree": 0, "too_close_to_tell": 3}}, "RPBE against r²SCAN+rVV10": {"on_each_member's_sign": {"agree": 5, "disagree": 0}, "on_each_pair's_order": {"agree": 7, "disagree": 0, "too_close_to_tell": 3}, "mean_difference": 0.166, "mean_absolute_difference_as_percent_of_the_mean_size": 19.4, "mean_absolute_difference_in_changes_between_members_as_percent_of_their_mean_size": 10.6}, "PBEsol against r²SCAN+rVV10": {"on_each_member's_sign": {"agree": 5, "disagree": 0}, "on_each_pair's_order": {"agree": 7, "disagree": 0, "too_close_to_tell": 3}, "mean_difference": 0.114, "mean_absolute_difference_as_percent_of_the_mean_size": 13.3, "mean_absolute_difference_in_changes_between_members_as_percent_of_their_mean_size": 9.4}}}, {"quantity": "heaped less flat, for the whole cluster (positive if flat is lower), in eV", "methods_and_checks": ["Slab DFT in our DFT code, on the lowest flat and heaped clusters that a search with learned potentials and DFT found. Each semilocal method relaxed those, and any hybrid's or VASP's values are single points. A positive binding is a gain. One that breaks or much stretches a bond of the slab counts as reacted, and is used only where no other was found, or where most clusters react. A cluster is heaped if an atom sits on top of others, or stands over 1.2 Å above one and clearly further from the slab, so an upright one counts. Any other is called flat, and can be tilted, puckered or even three-dimensional. Either may be a saddle. This method missed our own marks against measurements. In r²SCAN+rVV10, dimers' binding on metals had a median error of 47% (0.09 eV; always guessing the measured median gives 34%), too strong in 6 of 14, with the right sign in 10 of 11 changes over 0.1 eV. Lone atoms' binding, nearly all on metals, had a median error of 26% (0.53 eV; always guessing the measured median gives 15%), too strong in 21 of 26, with the right sign in 48 of 62 changes over 0.1 eV. Whether the flat cluster of six is the lower gave the observed wetting in 50 of 59 pairs, and wrongly said 'wets' in 9 and 'does not wet' in 0, while guessing that metals alone are wetted gets 50. No nitride, silica or passivated face was among these. The search can miss a form's lowest cluster, and the slab, its mesh or a sheet's cell can be too small. A search of twice the effort from another seed, on 25 random pairs whose surface mostly stays intact, ended over 0.1 eV lower for 8 of 129 structures and as much higher for 1 (by at most 1.2 eV, or 11% of that one's binding against free atoms). It found 6 forms that the first hadn't, and missed 3. With a denser mesh (and a metal one layer thicker) or a wider sheet, the binding per atom of 12 clusters of four against free atoms moved by at most 0.09 eV (2%). Heaped less flat moved by at most 0.11 eV (10% of its mean size), but for one case whose new search missed the lowest heap, by 2.0 eV."], "members": [{"member": "4 atoms", "r²SCAN+rVV10": 1.44, "RPBE": 0.9, "PBEsol": 1.22}, {"member": "5 atoms", "r²SCAN+rVV10": 0.4, "RPBE": -0.03, "PBEsol": 0.19}, {"member": "6 atoms", "note": "A reacted structure lies 0.4 eV lower in r²SCAN+rVV10. Its own record lists doubts.", "r²SCAN+rVV10": 0.48, "RPBE": -0.01, "PBEsol": 0.25}], "agreement": {"margin": 0.05, "all methods": {"on_each_member's_sign": {"agree": 1, "disagree": 0, "too_close_to_tell": 2}, "on_each_pair's_order": {"agree": 2, "disagree": 0, "too_close_to_tell": 1}}, "RPBE against r²SCAN+rVV10": {"on_each_member's_sign": {"agree": 1, "disagree": 0, "too_close_to_tell": 2}, "on_each_pair's_order": {"agree": 2, "disagree": 0, "too_close_to_tell": 1}, "mean_difference": -0.487, "mean_absolute_difference_as_percent_of_the_mean_size": 62.9, "mean_absolute_difference_in_changes_between_members_as_percent_of_their_mean_size": 10.6}, "PBEsol against r²SCAN+rVV10": {"on_each_member's_sign": {"agree": 3, "disagree": 0}, "on_each_pair's_order": {"agree": 3, "disagree": 0}, "mean_difference": -0.22, "mean_absolute_difference_as_percent_of_the_mean_size": 28.4, "mean_absolute_difference_in_changes_between_members_as_percent_of_their_mean_size": 1.9}}}]}